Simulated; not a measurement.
{"property": "nucleation of a metal on a surface: a small cluster, flat against heaped", "metal": "Mo", "atoms": 3, "substrate": "θ-TaN(0001), with a full layer of NH in the places of the next N", "series": ["Mo clusters on θ-TaN(0001), with a full layer of NH in the places of the next N, by the number of atoms", "Clusters of 3 atoms on θ-TaN(0001), with a full layer of NH in the places of the next N, by the metal", "Clusters of 3 Mo atoms, by the substrate"], "slab": "The slab was cut from the bulk crystal, with 7 atomic layers, and Ta outermost on both sides before its top was covered. The lowest 3 are held at the bulk's places. Its cell has 108 atoms. θ-TaN has the structure of WC, and isn't the usual hexagonal phase, ε. Barrier films are mostly cubic or amorphous. The full, ordered layer is an idealised ending.", "method": "Plane-wave PAW DFT, with a dipole correction, a 3×3 k-mesh and 0.15 eV of Gaussian smearing, from which the energies are extrapolated to none. PBEsol (cutoff 510 eV) chose the structures. r²SCAN+rVV10 (510 eV) and RPBE (510 eV) relaxed those again wherever they give a value, with no wider search. All are on r²SCAN+rVV10's lattice. In the DFT code each final energy had a search for lower electronic states with collinear spins, which doesn't try every magnetic order. There is no spin–orbit, zero-point or thermal term, and no vibrations were calculated. The free atom is in each method's lowest state, which needn't be the real atom's.", "search": "The learned potentials PET-MAD-S v1.6.0 and PET-OMat-S v1.0.0 (with D3) and a third one relaxed 454 random, grown and altered starts, some of them as deep as the lone adatom, and any that split or came within 4.3 Å of its periodic image was dropped. PBEsol at 450 eV on a 2×2 k-mesh shifted off Γ began to relax 31 of their low structures, and went on with 13, of which 6 had the full settings. A potential also chose some of the relaxations' steps, but every structure here ends on DFT's own forces (at most 0.06 eV/Å, or 0.08 in the other relaxed methods).", "definitions": "A cluster is heaped if an atom sits on top of others, or stands over 1.2 Å above one and clearly further from the slab, so an upright one counts. Any other is called flat, and can be tilted, puckered or even three-dimensional. Either may be a saddle. One under which a bond of the slab has parted counts apart, as reacted. Reactions, alloying and defects weren't searched for. But for their difference, the energies are of the lower of flat and heaped, and a positive binding is a gain.", "known_errors": "This method missed our own marks against measurements. In r²SCAN+rVV10, dimers' binding on metals had a median error of 47% (0.09 eV; always guessing the measured median gives 34%), too strong in 6 of 14, with the right sign in 10 of 11 changes over 0.1 eV. Lone atoms' binding, nearly all on metals, had a median error of 26% (0.53 eV; always guessing the measured median gives 15%), too strong in 21 of 26, with the right sign in 48 of 62 changes over 0.1 eV. Whether the flat cluster of six is the lower gave the observed wetting in 50 of 59 pairs, and wrongly said 'wets' in 9 and 'does not wet' in 0, while guessing that metals alone are wetted gets 50. No nitride, silica or passivated face was among these. A search of twice the effort from another seed, on 25 random pairs of this sort, ended over 0.1 eV lower for 8 of 129 structures and as much higher for 1 (by at most 1.2 eV, or 11% of that one's binding against free atoms). It found 6 forms that the first hadn't, and missed 3. With a denser mesh (and a metal one layer thicker) or a wider sheet, the binding per atom of 12 clusters of four against free atoms moved by at most 0.09 eV (2%). Heaped less flat moved by at most 0.11 eV (10% of its mean size), but for one case whose new search missed the lowest heap, by 2.0 eV.", "doubts": ["Some of these results are doubtful; see the notes after them."], "energies_eV": {"heaped less flat, for the whole cluster (positive if flat is lower)": {"PBEsol": -2.52, "r²SCAN+rVV10": -2.05, "RPBE": -2.26}, "binding per atom, against lone adatoms": {"PBEsol": 0.74, "r²SCAN+rVV10": 0.53, "RPBE": 0.87}, "binding of the last atom, against a lone adatom": {"PBEsol": 1.75, "r²SCAN+rVV10": 1.4, "RPBE": 1.6}, "energy per atom over the bulk metal": {"PBEsol": 2.68, "r²SCAN+rVV10": 2.7, "RPBE": 2.64}, "binding per atom, against free atoms": {"PBEsol": 4.44, "r²SCAN+rVV10": 3.29, "RPBE": 3.01}}, "agreement_on_the_sign": {"heaped less flat, for the whole cluster (positive if flat is lower)": "all 3 methods agree", "binding per atom, against lone adatoms": "all 3 methods agree"}, "reacted_over_the_lowest_intact_in_PBEsol_eV": -2.47, "structures_in_PBEsol": {"surface_cell_ang": [[10.15, 0.0], [-5.07, 8.79]], "flat": {"shape": "planar", "raised_atoms": 0, "distances_between_neighbours_ang": [2.15, 2.32, 2.6], "each_atom's_nearest_in_the_slab_ang": ["N 2.08, N 2.14, H 2.36", "N 2.09, H 2.27", "N 2.14, N 2.18, H 2.39, H 2.41"], "heights_over_the_clean_slab's_highest_atom_but_H_ang": [1.65, 2.15, 1.7], "largest_move_of_a_slab_atom_but_H_ang": 0.17, "bader_charge_e": 1.43, "atoms'_Hirshfeld_moments_muB": [1.5, 0.0, 0.9], "moment_of_the_cell_muB": 2.7, "work_function_eV": 3.48, "binding_within_the_cluster_lifted_off_and_frozen_eV": 7.11, "binding_of_that_frozen_cluster_to_the_slab_eV": 3.68, "distance_to_its_periodic_image_ang": 7.6, "atoms_from_its_middle_ang": ["Mo -1.24 -0.79 -0.18", "Mo 1.01 -0.58 0.32", "Mo 0.22 1.37 -0.13"], "nearest_slab_atoms_ang": ["N -1.06 0.59 -1.72", "N 1.54 -0.93 -1.68", "N 1.49 2.08 -1.70", "N -0.96 -2.29 -1.68", "H 2.46 -1.31 -1.27", "H -1.88 1.19 -1.29", "H 2.31 2.10 -1.04", "H -1.22 -3.10 -1.06", "H -3.72 -0.85 -0.78", "H -1.13 3.66 -0.79", "N -3.54 -0.86 -1.79", "Ta -1.85 -0.88 -3.06", "N -1.01 3.56 -1.81", "Ta 0.72 0.59 -3.04"]}, "heaped": {"shape": "planar", "raised_atoms": 1, "distances_between_neighbours_ang": [2.3, 2.31, 2.58], "each_atom's_nearest_in_the_slab_ang": ["N 2.00, N 2.05, N 2.12", "N 2.00, N 2.05, N 2.12", "N 3.14, H 3.27, H 3.37, H 3.37, N 3.50, N 3.51"], "heights_over_the_clean_slab's_highest_atom_but_H_ang": [1.12, 1.12, 2.99], "largest_move_of_a_slab_atom_but_H_ang": 0.72, "bader_charge_e": 1.47, "atoms'_Hirshfeld_moments_muB": [-0.1, -0.1, 0.9], "moment_of_the_cell_muB": 0.8, "work_function_eV": 3.26, "binding_within_the_cluster_lifted_off_and_frozen_eV": 6.77, "binding_of_that_frozen_cluster_to_the_slab_eV": 6.53, "distance_to_its_periodic_image_ang": 8.0, "atoms_from_its_middle_ang": ["Mo -0.13 1.29 -0.62", "Mo -0.13 -1.29 -0.62", "Mo 0.26 0.00 1.25"], "nearest_slab_atoms_ang": ["N 1.59 1.49 -1.63", "N 1.59 -1.49 -1.63", "N -1.57 0.00 -1.30", "N -1.02 -2.95 -1.60", "N -1.02 2.95 -1.60", "H 2.33 -1.55 -0.91", "H 2.33 1.55 -0.91", "H -1.28 -3.57 -0.81", "H -1.29 3.57 -0.81", "H -2.39 0.00 -0.67", "Ta 0.81 0.00 -2.96", "Ta -1.89 1.47 -2.92", "Ta -1.89 -1.47 -2.92", "Ta 0.69 -2.95 -2.94", "Ta 0.69 2.95 -2.95"]}, "reacted": {"shape": "planar", "distances_between_neighbours_ang": [2.34, 2.34, 2.34], "each_atom's_nearest_in_the_slab_ang": ["H 1.96, H 1.96, N 2.08, N 2.08, N 2.34", "H 1.96, H 1.96, N 2.08, N 2.08, N 2.35", "H 1.96, H 1.96, N 2.08, N 2.08, N 2.35"], "heights_over_the_clean_slab's_highest_atom_but_H_ang": [1.37, 1.37, 1.37], "slab_bonds_parted": {"H–N": 3}, "largest_move_of_a_slab_atom_but_H_ang": 0.12, "bader_charge_e": 3.48, "atoms'_Hirshfeld_moments_muB": [0.0, 0.0, 0.0], "moment_of_the_cell_muB": 0.0, "work_function_eV": 3.92, "distance_to_its_periodic_image_ang": 8.2, "atoms_from_its_middle_ang": ["Mo -0.68 1.17 0.00", "Mo -0.68 -1.17 0.00", "Mo 1.35 0.00 0.00"], "nearest_slab_atoms_ang": ["H 0.82 -1.43 1.24", "H -1.65 0.00 1.24", "H 0.82 1.43 1.24", "N 0.88 1.52 -1.34", "N -1.76 0.00 -1.34", "N 0.88 -1.52 -1.34", "N -1.67 2.89 -1.25", "N 3.33 0.00 -1.25", "N -1.67 -2.89 -1.25", "H -1.94 3.37 -0.39", "H -1.94 -3.37 -0.38", "H 3.89 0.00 -0.39", "Ta 0.00 0.00 -2.60", "Ta 0.01 2.95 -2.59", "Ta -2.56 1.47 -2.59", "Ta 2.55 -1.48 -2.59", "Ta -2.56 -1.47 -2.59", "Ta 0.01 -2.95 -2.59", "Ta 2.55 1.48 -2.59"]}}, "lone_adatom": {"binding_against_the_free_atom_eV": {"PBEsol": 3.7, "r²SCAN+rVV10": 2.76, "RPBE": 2.13}, "in_PBEsol": {"each_atom's_nearest_in_the_slab_ang": ["N 1.95, N 1.95, N 1.95"], "heights_over_the_clean_slab's_highest_atom_but_H_ang": [1.0], "largest_move_of_a_slab_atom_but_H_ang": 0.17, "atoms'_Hirshfeld_moments_muB": [1.6], "moment_of_the_cell_muB": 2.1, "work_function_eV": 2.87}}, "free_atom's_unpaired_electrons": {"PBEsol": 6.0, "r²SCAN+rVV10": 6.0, "RPBE": 6.0}, "bulk_metal_cohesive_energy_eV": {"PBEsol": 7.12, "r²SCAN+rVV10": 5.99, "RPBE": 5.65}, "clean_slab_in_PBEsol": {"work_function_eV": 2.85}, "other_runs": "Those of the lone adatom, the clean slab and the other references are in this pair's record of two atoms, and each smaller cluster's in its own.", "notes_on_the_results": {"doubts": ["With 1, 2 and 3 Mo a reacted structure lies lower in PBEsol, so the intact ones that the energies use are only metastable.", "The program questioned the state or energy of the clean slab in r²SCAN+rVV10 (lower_energy_magnetic_state).", "The clean slab is magnetic in r²SCAN+rVV10, which may be an artefact, and the energies there include whatever of that magnetism the metal quenches."]}, "run_times": ["relaxations with a learned potential, and not DFT, 4 runs (111 atoms): 1 to 23 s each on one shared H100.", "search for a cluster's structures on the learned potential PET-MAD-S v1.6.0 (111 atoms): 1,087 s on 8 vCPUs (AMD EPYC).", "search for a cluster's structures on the learned potential PET-OMat-S v1.0.0 (111 atoms): 987 s on 8 vCPUs (AMD EPYC).", "PBEsol points of a first look at a cluster, in the DFT code, 7 runs (111 atoms): 167 to 239 s each on 16 vCPUs (AMD EPYC).", "PBEsol points of a first look at a cluster (first steps chosen on PET-MAD-S v1.6.0, corrected to them), in the DFT code, 4 runs (111 atoms): 179 to 399 s each on 16 vCPUs (AMD EPYC, Intel Xeon).", "PBEsol points of a first look at a cluster (first steps chosen on PET-OMat-S v1.0.0, corrected to them), in the DFT code, 12 runs (111 atoms): 196 to 1,132 s each on 16 vCPUs (AMD EPYC, Intel Xeon).", "PBEsol points that relax a cluster (first steps chosen on PET-OMat-S v1.0.0, corrected to them), in the DFT code (111 atoms): 257 s on 16 vCPUs (AMD EPYC).", "PBEsol points that relax a cluster (first steps chosen on PET-MAD-S v1.6.0, corrected to them), in the DFT code, 2 runs (111 atoms): 217 to 324 s each on 16 vCPUs (AMD EPYC, Intel Xeon).", "PBEsol points that relax a cluster, with the search for lower states (first steps chosen on PET-OMat-S v1.0.0, corrected to them), in the DFT code, 2 runs (111 atoms): 1,294 to 2,601 s each on 32 vCPUs (Intel Xeon).", "PBEsol points that relax a cluster, with the search for lower states, in the DFT code, 2 runs (111 atoms): 658 to 1,239 s each on 32 vCPUs (AMD EPYC, Intel Xeon).", "PBEsol points that relax a cluster, with the search for lower states (first steps chosen on PET-MAD-S v1.6.0, corrected to them), in the DFT code, 2 runs (111 atoms): 650 to 921 s each on 32 vCPUs (AMD EPYC).", "search for a cluster's structures at the lone adatom's depth, on the learned potential PET-MAD-S v1.6.0, 3 runs (111 atoms): 156 to 232 s each on 16 vCPUs (AMD EPYC, Intel Xeon).", "search for a cluster's structures at the lone adatom's depth, on the learned potential PET-OMat-S v1.0.0, 3 runs (111 atoms): 116 to 160 s each on 16 vCPUs (AMD EPYC).", "PBEsol points of a first look at a cluster (first steps chosen on PET-MAD-S v1.6.0, corrected to them), in the DFT code, 2 runs (111 atoms): 24 to 33 s each on one H100.", "PBEsol points of a first look at a cluster (first steps chosen on PET-OMat-S v1.0.0, corrected to them), in the DFT code, 4 runs (111 atoms): 20 to 31 s each on one H100.", "PBEsol points that relax a cluster, with the search for lower states (first steps chosen on PET-OMat-S v1.0.0, corrected to them), in the DFT code (111 atoms): 43 s on one H100.", "PBEsol points that relax a cluster (first steps chosen on PET-MAD-S v1.6.0, corrected to them), in the DFT code (111 atoms): 56 s on one H100.", "r²SCAN+rVV10 points that relax a cluster, with the search for lower states (first steps chosen on PET-OMat-S v1.0.0, corrected to them), in the DFT code (111 atoms): 4,129 s on 32 vCPUs (AMD EPYC).", "RPBE points that relax a cluster, with the search for lower states (first steps chosen on PET-OMat-S v1.0.0, corrected to them), in the DFT code (111 atoms): 951 s on 32 vCPUs (AMD EPYC).", "PBEsol single points of a cluster lifted off its slab, with the search for lower states, in the DFT code, 2 runs (3 atoms): 34 to 70 s each on 8 vCPUs (AMD EPYC, Intel Xeon).", "r²SCAN+rVV10 points that relax a cluster, with the search for lower states (first steps chosen on PET-MAD-S v1.6.0, corrected to them), in the DFT code (111 atoms): 5,238 s on 32 vCPUs (Intel Xeon).", "RPBE points that relax a cluster, with the search for lower states (first steps chosen on PET-MAD-S v1.6.0, corrected to them), in the DFT code (111 atoms): 582 s on 32 vCPUs (AMD EPYC)."]}